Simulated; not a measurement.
{"series": "Adsorption of the compounds MCl4 on fluorinated anatase TiO₂(101), with 5.2 terminal F and 5.2 bridging F per nm², beyond DFT", "what_changes": "the central atom M", "about": "These values are gathered from the members' own records, and the series may have further members that aren't given here. A pair of members is compared in the methods that have both. The methods disagree on it if two put it in opposite orders, each by more than any stated margin, and it's otherwise too close to tell if one is within that margin. Signs are counted likewise. A percentage is null where the mean size is within the margin. Agreement between methods doesn't show that they're right.", "quantities": [{"quantity": "adsorption energy, in eV", "methods_and_checks": ["Plane-wave PAW DFT, with one adsorbate in a periodic slab's cell. A learned potential proposed the poses, r²SCAN+rVV10 relaxed the best, and the other functionals took its lowest structure, which they relaxed again on metals and left as it was elsewhere, so another form may be lower in them. Each value is for the lowest structure found in which the adsorbate stays whole, counted from the clean slab and the free adsorbate, and is negative for binding. A member that reacted in every start, or in effect in its lowest structure, is missing. Reactions weren't searched for and no barrier was calculated, so a member with no remark on a lower product may be only metastable too. Members can also differ in their cell, as each one's coverage shows, and unlike surfaces in their slab's thickness and in how fully they're ended. The methods beyond DFT are single points on r²SCAN+rVV10's structures. The RPA takes the whole slab and PBEsol's orbitals, and rSE adds renormalised single excitations. A CCSD(T)-corrected value is RPA+rSE's on the slab, or failing that r²SCAN+rVV10's, plus CCSD(T)'s difference from it on a capped cluster."], "members": [{"member": "SiCl4", "note": "0.9 per nm²; no bond to the surface; in r²SCAN+rVV10 its class is unchecked against measurements; in RPA+rSE its class is unchecked against measurements", "RPA+rSE": -0.36, "RPA": -0.29, "r²SCAN+rVV10": -0.36, "rev-vdW-DF2": -0.27, "RPBE-D3": -0.34, "HSE06-D3": -0.49, "ωB97M-V": -0.37}, {"member": "TiCl4", "note": "0.9 per nm²; no bond to the surface; in r²SCAN+rVV10 its class is unchecked against measurements; in RPA+rSE its class is unchecked against measurements", "RPA+rSE": -0.42, "RPA": -0.33, "r²SCAN+rVV10": -0.39, "rev-vdW-DF2": -0.29, "RPBE-D3": -0.39, "HSE06-D3": -0.55, "ωB97M-V": -0.4}, {"member": "HfCl4", "note": "0.9 per nm²; Hf bonded to the surface's F at 2.37 Å; in r²SCAN+rVV10 its class is unchecked against measurements; in RPA+rSE its class is unchecked against measurements", "RPA+rSE": -0.64, "RPA": -0.42, "r²SCAN+rVV10": -0.55, "rev-vdW-DF2": -0.35, "RPBE-D3": -0.36, "HSE06-D3": -0.68, "ωB97M-V": -0.57}], "agreement": {"margin": 0.05, "all methods": {"on_each_member's_sign": {"agree": 3, "disagree": 0}, "on_each_pair's_order": {"agree": 0, "disagree": 0, "too_close_to_tell": 3}}, "RPA against RPA+rSE": {"on_each_member's_sign": {"agree": 3, "disagree": 0}, "on_each_pair's_order": {"agree": 2, "disagree": 0, "too_close_to_tell": 1}, "mean_difference": 0.127, "mean_absolute_difference_as_percent_of_the_mean_size": 26.8, "mean_absolute_difference_in_changes_between_members_as_percent_of_their_mean_size": 53.6}, "r²SCAN+rVV10 against RPA+rSE": {"on_each_member's_sign": {"agree": 3, "disagree": 0}, "on_each_pair's_order": {"agree": 2, "disagree": 0, "too_close_to_tell": 1}, "mean_difference": 0.04, "mean_absolute_difference_as_percent_of_the_mean_size": 8.5, "mean_absolute_difference_in_changes_between_members_as_percent_of_their_mean_size": 32.1}, "rev-vdW-DF2 against RPA+rSE": {"on_each_member's_sign": {"agree": 3, "disagree": 0}, "on_each_pair's_order": {"agree": 2, "disagree": 0, "too_close_to_tell": 1}, "mean_difference": 0.17, "mean_absolute_difference_as_percent_of_the_mean_size": 35.9, "mean_absolute_difference_in_changes_between_members_as_percent_of_their_mean_size": 71.4}, "RPBE-D3 against RPA+rSE": {"on_each_member's_sign": {"agree": 3, "disagree": 0}, "on_each_pair's_order": {"agree": 0, "disagree": 0, "too_close_to_tell": 3}, "mean_difference": 0.11, "mean_absolute_difference_as_percent_of_the_mean_size": 23.2, "mean_absolute_difference_in_changes_between_members_as_percent_of_their_mean_size": 92.9}, "HSE06-D3 against RPA+rSE": {"on_each_member's_sign": {"agree": 3, "disagree": 0}, "on_each_pair's_order": {"agree": 3, "disagree": 0}, "mean_difference": -0.1, "mean_absolute_difference_as_percent_of_the_mean_size": 21.1, "mean_absolute_difference_in_changes_between_members_as_percent_of_their_mean_size": 32.1}, "ωB97M-V against RPA+rSE": {"on_each_member's_sign": {"agree": 3, "disagree": 0}, "on_each_pair's_order": {"agree": 2, "disagree": 0, "too_close_to_tell": 1}, "mean_difference": 0.0267, "mean_absolute_difference_as_percent_of_the_mean_size": 7.0, "mean_absolute_difference_in_changes_between_members_as_percent_of_their_mean_size": 28.6}}}]}